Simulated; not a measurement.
{"formula": "Ge2SiSe4", "space_group": "P2_1/c", "property": "dielectric response", "method": {"name": "r²SCAN perturbation theory for the field, and r²SCAN+rVV10 finite displacements for the vibrations, at 0 K", "program": "dft", "known_error": "In our tests against measurements, in r²SCAN, electronic permittivities of main-group and closed-shell compounds were typically 4% too high (65 crystals), and static ones from 20 to 40 were 16% off (20, mostly measured at room temperature)."}, "notes": ["The indices and the reflectance, at normal incidence, hold well below the gap and above the vibrations, and the polarisability is by Clausius and Mossotti's relation. A single permittivity is a mean over directions, and the single index and the reflectance follow from the mean electronic permittivity. The principal indices are listed lowest first, and the birefringence is their spread.", "Tensors have x along a and y in the plane of a and b, and a Born tensor is that of the atom at its site's listed position, with a row for each direction of the field. An element's sites are numbered in the structure's order.", "The listed frequencies are harmonic, at Γ and transverse, with each degenerate set given once. Stability away from Γ wasn't calculated.", "The remaining notes are on the crystal's structure and ground state.", "The gap in r²SCAN+rVV10 is typically 20 to 30% too narrow, by our tests."], "values": {"static_permittivity": 21.4, "electronic_permittivity": 8.06, "ionic_permittivity": 13.3, "refractive_index": 2.84, "principal_refractive_indices": [2.571, 2.856, 3.068], "birefringence": 0.497, "reflectance_below_the_gap": 0.229, "electronic_polarisability_Å3_per_formula_unit": 30.2, "static_permittivity_tensor": [[33.3, 0, -0.8], [0, 8.97, 0], [-0.8, 0, 21.9]], "electronic_permittivity_tensor": [[9.37, 0, 0.24], [0, 6.61, 0], [0.24, 0, 8.2]], "born_charges_e": [{"site": "Ge1", "mean": 2.21, "tensor": [[3.71, -0.68, 0.47], [-0.57, 1.3, -0.46], [0.45, -0.8, 1.63]]}, {"site": "Ge2", "mean": 3.04, "tensor": [[4.07, -0.61, -0.24], [-0.43, 1.4, 0.06], [-0.2, -0.47, 3.65]]}, {"site": "Si", "mean": 2.25, "tensor": [[1.88, -0.05, 0.29], [0.14, 2.79, -1.38], [0.24, -2.03, 2.09]]}, {"site": "Se1", "mean": -1.83, "tensor": [[-2.02, -0.52, -0.59], [-0.31, -1.38, 0.14], [-0.28, -0.25, -2.09]]}, {"site": "Se2", "mean": -1.84, "tensor": [[-2.88, -0.17, 0.04], [-0.15, -1.32, 0.29], [-0.34, 0.63, -1.34]]}, {"site": "Se3", "mean": -2.09, "tensor": [[-2.81, 0.07, -0.28], [-0.11, -1.33, -0.76], [0.06, -0.47, -2.12]]}, {"site": "Se4", "mean": -1.75, "tensor": [[-1.95, -0.53, 0.32], [-0.27, -1.46, -0.07], [0.07, -0.07, -1.83]]}], "infrared_active_frequencies_cm-1": [43, 53, 54, 58, 64, 69, 70, 75, 77, 86, 87, 97, 99, 102, 115, 122, 123, 127, 128, 140, 144, 147, 151, 162, 171, 180, 183, 195, 199, 205, 208, 224, 227, 406, 409, 425, 425, 432, 437], "permittivity_that_each_adds": [0.07, 0.05, 0.27, 2.17, 0.0, 0.0, 1.6, 0.0, 1.51, 4.57, 0.07, 0.91, 0.0, 0.17, 0.0, 0.02, 0.01, 0.04, 0.04, 0.0, 0.08, 0.01, 0.03, 0.15, 0.54, 0.29, 0.02, 0.01, 0.09, 0.01, 0.16, 0.01, 0.01, 0.01, 0.08, 0.11, 0.0, 0.16, 0.06], "other_optical_frequencies_cm-1": [37, 44, 48, 56, 56, 59, 64, 66, 71, 75, 77, 81, 85, 86, 94, 99, 106, 108, 109, 121, 125, 131, 141, 142, 149, 151, 161, 175, 180, 190, 192, 198, 198, 204, 224, 226, 403, 407, 426, 429, 432, 444], "highest_polar_longitudinal_frequency_cm-1": 449}, "structure": {"cell": {"a": 7.988, "b": 7.311, "c": 12.986, "beta": 107.87}, "sites": [["Ge", "4e", 0.0508, 0.093, 0.352], ["Ge", "4e", 0.4347, 0.6051, 0.1228], ["Si", "4e", 0.3034, 0.7507, 0.8537], ["Se", "4e", 0.1194, 0.7099, 0.9573], ["Se", "4e", 0.237, 0.5181, 0.7322], ["Se", "4e", 0.2553, 0.4756, 0.2669], ["Se", "4e", 0.4093, 0.2198, 0.5456]], "relaxed_in": "r²SCAN+rVV10", "starting_structure": "a guess, made by putting other elements into another crystal's structure, and relaxing or resizing it with learned potentials"}, "ground_state": {"method": "r²SCAN+rVV10", "program": "dft", "energy_above_hull_meV_per_atom": 36, "magnetic_order": "none"}, "notes_on_the_results": {"notes": ["Of the 13.3 that the ions add to the mean permittivity, 4.57 comes from the vibration at 86 cm⁻¹ (kinetic energy 69% Ge and 28% Se), 2.17 from that at 58 cm⁻¹ (67% Se and 32% Ge) and 1.60 from that at 70 cm⁻¹ (55% Ge and 44% Se). The lowest vibration that adds 0.1 or more is at 54 cm⁻¹ (65% Se and 29% Ge), and adds 0.27. The polar vibrations' mean frequency, weighted by what each adds and taken over inverse squares, is 79 cm⁻¹.", "The lowest optical vibration's kinetic energy is 57% Se and 37% Ge, and the highest one's 84% Si and 16% Se.", "The structure's symmetry forbids piezoelectricity."]}, "run_times": {"this_property": ["r²SCAN+rVV10 finite-difference Γ-point phonons with their ground state (28 atoms, 24 k-points): 11 min on 16 vCPUs (AMD EPYC).", "r²SCAN DFPT permittivity and Born charges with their ground state (28 atoms, 24 k-points, further k-points of its own for the field's response): 2.0 min on 16 vCPUs (AMD EPYC).", "Together these used 3.6 vCPU-hours."]}}